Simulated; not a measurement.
{"formula": "SrYCu2", "space_group": "P4/mmm", "property": "Bader charges", "method": {"name": "r²SCAN, with Bader's analysis of the density", "program": "our DFT code", "known_error": "In our tests on over 100 crystals, our DFT code's and VASP's mean charges of an element differed by 0.01 e in the median, and by about 0.3 e at most, in perchlorates, where our DFT code's match a calculation with all the electrons."}, "notes": ["A Bader charge is not an oxidation state: in a salt it's usually smaller, and in an alloy it also counts how the atoms share the space.", "Our own script averages the atoms' charges, and gives any maximum of the density on a bond between two like atoms of a non-metal or metalloid to those atoms.", "Electrons between the atoms, as in an electride, count as an atom's unless the density has a maximum there."], "values": {"mean_charges_e": {"Sr": 1.22, "Y": 1.51, "Cu": -1.36}, "mean_basin_volumes_Å3": {"Sr": 21.6, "Y": 16.8, "Cu": 28.1}}, "structure": {"cell": {"a": 3.615, "c": 7.236}, "sites": [["Sr", "1a", 0, 0, 0], ["Y", "1b", 0, 0, 0.5], ["Cu", "2h", 0.5, 0.5, 0.3072]], "relaxed_in": "r²SCAN", "starting_structure": "a guess, made by putting other elements into a known structure and scaling its cell"}, "ground_state": {"method": "r²SCAN", "program": "our DFT code", "energy_above_hull_meV_per_atom": 110, "magnetic_order": "none"}, "run_times": {"this_property": ["Our DFT code, r²SCAN single point with Bader charges (4 atoms, 2,250 k-points): 23 s on 4 vCPUs (AMD EPYC)."]}}